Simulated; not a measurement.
{"reaction": "NbH3Cp2 + SiH4 → NbH2(SiH3)Cp2 + H2", "what": "Silylation in the gas: the SiH3 of SiH4 takes the place of H on Nb, and that leaves with its H.", "abbreviations": {"Cp": "cyclopentadienyl, C5H5"}, "about": "One reaction of two uncharged molecules in the gas. The first is a precursor for atomic layer or chemical vapour deposition, a fragment of one or the product of its earlier exchanges, and the other a co-reactant, etchant, by-product or radical that it may meet. Such reactions run where doses overlap, and are only analogues of those on a surface. The reaction was listed by rule, so the same pair may react faster in another way, and its molecules may never have been made. Each is taken as a monomer, though some, such as BH3 and many of Al's, dimerise. Formulas show which atoms are joined, and no multiple bonds.", "method": {"program": "PySCF 2.15.1, in Gaussian basis sets with density fitting. Elements beyond Kr have scalar-relativistic core potentials, and lighter ones no relativity.", "search": "The learned potential OrbMol-v2 searched each molecule's shapes, conformers and spins. It sought the path from random guesses with the bonds half made, and by drawing the free molecules together, and followed each saddle down on both sides. Isomers of one complex are taken to interconvert freely.", "structures": "The lowest few forms of each molecule and the lowest path's saddles were relaxed in ωB97X-D3(BJ), in def2-TZVP with def2-SVP on C and H. So were that path's intermediates, and the reactants' complex and the deepest one where the potential binds them by over 34 kJ/mol, in one whole spin. That functional also gave the harmonic vibrations (by finite differences), the dipoles, the Mayer bond orders and the Hirshfeld charges, whose free atoms are spherical, spin-restricted Hartree–Fock ones.", "energies": "Single points on those structures in def2-TZVPD, with no counterpoise correction. ωB97M-V is the main method, and each molecule has the spin that is lowest in it. Open shells are unrestricted, and so is a singlet saddle, pair's complex or molecule with a partly filled d shell, where ωB97X-D3(BJ) finds that lower. Those states were tested for stability only in that functional, from which the others start. The d⁰ molecules of Cr, Ru and Os were tested too, unless a doubt says otherwise, but are taken as open shells only where all four functionals prefer that by 8 kJ/mol or more, since exact exchange favours it. Other singlet molecules are restricted and untested. r²SCAN has no exact exchange, and usually puts barriers too low. Spin–orbit coupling is left out, but for the levels of free O, OH and halogen atoms, which are from separate first-order PBE0 runs in our DFT code.", "thermal_terms": "Ideal gases at 1 bar, of rigid rotors with unscaled harmonic vibrations, each in one conformer. The entropy of modes under about 100 cm⁻¹ is damped by Grimme's formula. All the methods share these terms.", "rates": "Transition-state theory from the free reactants over each saddle, with Eckart's tunnelling. That is in series with their meeting, as hard spheres 5 Å across, and with the products' parting, by detailed balance with such a meeting (or for a single product, with its falling apart at kT/h). They're forward rates, in the limit of high pressure, with any complex in a steady state. An error of 10 kJ/mol changes one eightfold at 300 °C. The shared entropies' error can be tenfold too, and isn't in the spread."}, "known_errors": ["Against measurements on small molecules, ωB97M-V missed three of our five marks. Its reaction enthalpies are off by 7 kJ/mol on average (8%) in 27 cases with no transition metal, which passed, and by 20 (24%) in 14 with one, which missed. Its 16 rates of abstraction are off threefold on average, which passed. Its 12 other rates are off twentyfold, and their changes between like cases by 106%, which missed. The worst are its only two of transition metals: Ti(NMe2)4 with NH3 is ten million times too slow, for no known reason, and Fe(CO)4 with H2, which changes spin, 20,000 times too fast. Its 20 activation energies are off by 7 kJ/mol (42%), which missed. In that order CCSD(T), which lacks that Ti case, is off by 6%, 16%, elevenfold, eightfold and 21%. Four more cases have no calculated rate. Nearly all the rates are of silanes and germanes, and none is of Mo, W, Ru, Rh or Ir, nor of an exchange between centres, a silylation, an addition to an oxo or a transfer of O.", "In 47 random cases with a rate, most of them small, a separate search from other random starts gave one over ten times higher in 1 (2%), by 300,000 times, and over ten times lower in 2.", "DFT refines only the potential's lowest saddle for a stage, unless that fails. "], "molecules": {"NbH3Cp2": {"spin": "singlet", "reacting_bonds": ["Nb–H 1.74 Å, order 0.85"], "charges_e": ["Nb +0.41"], "dipole_D": 2.47, "symmetry_number": 2}, "SiH4": {"spin": "singlet", "reacting_bonds": ["H–Si 1.48 Å, order 0.96"], "dipole_D": 0.0, "symmetry_number": 12}, "NbH2(SiH3)Cp2": {"spin": "singlet", "reacting_bonds": ["Nb–Si 2.55 Å, order 0.87"], "charges_e": ["Nb +0.39"], "dipole_D": 3.93, "symmetry_number": 1}, "H2": {"spin": "singlet", "reacting_bonds": ["H–H 0.76 Å, order 1.00"], "dipole_D": 0.0, "symmetry_number": 2}}, "reaction_enthalpy_at_298_K_kJ_mol": {"ωB97M-V": -31.2, "PW6B95-D3(BJ)": -41.6, "PBE0-D3(BJ)": -40.1, "r²SCAN-D4": -31.5, "range": "10.4 kJ/mol, 29% of their mean size", "signs": "agree"}, "of_which_zero_point_kJ_mol": -6.3, "reaction_entropy_at_298_K_J_mol_K": -32.8, "ωB97M-V_reaction_free_energy_at_1_bar_kJ_mol": {"100 °C": -19.1, "200 °C": -16.4, "300 °C": -14.0, "400 °C": -11.9}, "paths": [{"whole_spin": "singlet", "tries": 184, "path": "The lowest found. A lower one may exist.", "stages": [{"imaginary_mode_cm-1": "1306i", "enthalpy_over_the_free_reactants_at_298_K_kJ_mol": {"ωB97M-V": 212.0, "PW6B95-D3(BJ)": 192.8, "PBE0-D3(BJ)": 188.0, "r²SCAN-D4": 196.7, "range": "24.0 kJ/mol, 12% of their mean size", "signs": "agree"}, "of_which_zero_point_kJ_mol": 0.5, "entropy_at_298_K_J_mol_K": -137.4, "parting": ["Nb–H 2.09 Å, order 0.22", "H–Si 1.73 Å, order 0.50"], "forming": ["Nb–Si 2.94 Å, order 0.43", "H–H 1.19 Å, order 0.24"], "other_bonds_between_the_two": ["H–Si 1.64 Å, order 0.45"], "charge_on_the_first_reactants_atoms_e": 0.3, "structure_Å": "Nb 0.00 0.00 0.00; C 0.31 0.51 2.26; H 1.08 0.03 2.86; C 0.48 1.70 1.47; H 1.39 2.30 1.42; C -0.79 2.04 0.90; H -1.00 2.90 0.27; C -1.72 1.05 1.29; H -2.76 1.00 0.99; C -1.04 0.12 2.14; H -1.49 -0.77 2.59; C 0.54 -1.90 -1.37; H 1.58 -2.16 -1.58; C -0.26 -1.07 -2.17; H 0.06 -0.57 -3.08; C -1.53 -0.92 -1.54; H -2.38 -0.35 -1.93; C -1.51 -1.71 -0.35; H -2.34 -1.85 0.33; C -0.22 -2.31 -0.23; H 0.11 -3.01 0.54; H 1.25 0.87 -1.44; H 1.71 -0.51 0.35; H 0.36 1.27 -1.31; Si 2.89 0.52 -0.14; H 2.33 0.50 -1.78; H 3.23 0.55 1.36; H 2.99 2.00 -0.36; H 3.96 -0.42 -0.60"}]}], "rates": {"°C": [100, 200, 300, 400], "log10_rate_constant_cm3_per_molecule_and_s": {"ωB97M-V": [-42.7, -36.6, -32.5, -29.5], "PW6B95-D3(BJ)": [-40.0, -34.4, -30.7, -28.0], "PBE0-D3(BJ)": [-39.4, -33.9, -30.3, -27.7], "r²SCAN-D4": [-40.6, -34.9, -31.1, -28.4], "range": [3.3, 2.7, 2.2, 1.8]}, "ωB97M-V_log10_chance_per_collision": [-33.3, -27.2, -23.2, -20.3], "ωB97M-V_limited_at_300_°C_by": "a saddle", "ωB97M-V_tunnelling_factor_at_the_highest_saddle": [4.0, 2.1, 1.6, 1.4]}, "doubts": ["Some of these results are doubtful; see the notes after them."], "notes_on_the_results": {"doubts": ["DFT didn't confirm the potential's lowest saddle for a stage of the singlet path, so the one given is from its next, which was up to 39 kJ/mol higher."]}, "run_times": ["search over shapes, conformers and spins, with the learned potential OrbMol-v2, 3 runs (2 to 24 atoms): 12 to 170 s each on 4 vCPUs (AMD EPYC, Intel Xeon).", "ωB97X-D3(BJ) relaxations and vibrations, and single points in four functionals, in PySCF, 3 runs (24 to 27 atoms): 2,038 to 4,774 s each on 8 vCPUs (AMD EPYC).", "ωB97X-D3(BJ) relaxations and vibrations, and single points in four functionals, in PySCF, 2 runs (2 to 5 atoms): 8 to 24 s each on 4 vCPUs (AMD EPYC).", "search over shapes, conformers and spins, with the learned potential OrbMol-v2 (27 atoms): 236 s on 16 vCPUs (AMD EPYC).", "search for a reaction's path, with the learned potential OrbMol-v2, 2 runs (29 atoms): 965 to 1,432 s each on 16 vCPUs (AMD EPYC, Intel Xeon).", "ωB97X-D3(BJ) saddle search and vibrations, and single points in four functionals, in PySCF (29 atoms): 13,137 s on 16 vCPUs (Intel Xeon)."]}